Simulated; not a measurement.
{"formula": "Sc5Cu2Al4", "space_group": "Pbam", "property": "orbital make-up of the electronic states", "method": {"name": "r²SCAN, with Löwdin's projections of the states", "program": "our DFT code", "known_error": "In our tests on 61 crystals, our DFT code and VASP agreed within 0.05 eV on a centre and 1 point on a share nine times in ten, but another choice of orbitals often changes a share by 10 to 60% of itself, and typically moves a centre by 0.1 eV, or by 0.3 for an early metal's d and 0.7 for a metal's p."}, "notes": ["Our DFT code projects the states on free atoms' orbitals, made orthogonal by Löwdin's method, and our own script averages over energy, so counts and shares are approximate.", "A shell's centre is the mean energy of the middle 80% of its filled states, over all its element's atoms, and its marks are the means around their 10% and 90% points. Its count includes its share of the bonds, so a formally empty shell has one too.", "Energies are from the Fermi level, and states are counted down to −12 eV, or −17 for Sc 3d and Al 3p. A shell may have gaps between its marks, so its centre is a mean and needn't be a level. Weight in a distant band can pull a mark far out, and the centre too.", "Densities of states are of both spins, and are converged to about 5%, except beside narrow peaks and in dips. Those at the Fermi level are averaged over about 0.1 eV, so beside a steep edge they take in its tail.", "The rest of the states lies in shells that aren't named, such as most elements' outer s, or in no orbital, as between the atoms. Most metals' empty p shells aren't projected on, so their neighbours' counts and shares take in part of that weight.", "The d shell of Sc is wide enough to take in part of the neighbours' states, so its weight in the filled states and at the Fermi level can be too high."], "structure": {"cell": {"a": 7.371, "b": 16.61, "c": 3.265}, "sites": [["Sc", "2a", 0, 0, 0], ["Sc", "4g", 0.1246, 0.423, 0], ["Sc", "4g", 0.2344, 0.218, 0], ["Cu", "4h", 0.0236, 0.305, 0.5], ["Al", "4h", 0.0786, 0.8484, 0.5], ["Al", "4h", 0.2087, 0.5717, 0.5]], "relaxed_in": "r²SCAN", "starting_structure": "a guess, made by putting other elements into another crystal's structure, and relaxing or resizing it with learned potentials"}, "values": {"filled_shells": {"Sc 3d": {"electrons_per_atom": 1.9, "centre_eV": -1.79, "lower_mark_eV": -4.6, "upper_mark_eV": -0.2}, "Cu 3d": {"electrons_per_atom": 9.6, "centre_eV": -3.75, "lower_mark_eV": -4.2, "upper_mark_eV": -3.1}, "Al 3p": {"electrons_per_atom": 2.6, "centre_eV": -2.43, "lower_mark_eV": -5.5, "upper_mark_eV": -0.7}}, "states_at_the_fermi_level_per_eV_per_atom": 0.58, "mean_states_per_eV_per_atom_in_ranges_from_the_fermi_level": {"−1.5 to 0 eV": 0.58, "−0.3 to 0 eV": 0.61, "0 to 0.3 eV": 0.45, "0 to 1.5 eV": 0.7}, "shares_at_the_fermi_level_percent": {"Sc 3d": 69, "Al 3p": 15, "Cu 3d": 3, "the rest": 13}, "states_at_the_fermi_level_per_eV_per_atom_of_its_element": {"Sc 3d": 0.88, "Cu 3d": 0.11, "Al 3p": 0.24}}, "ground_state": {"method": "r²SCAN", "program": "our DFT code", "energy_above_hull_meV_per_atom": 0, "magnetic_order": "none"}, "notes_on_the_results": {"notes": ["Within 1.5 eV of the Fermi level the density of states, per eV and atom and averaged over about 0.1 eV, is highest (1.04) at the upper end of that range. Within 1.5 eV of the Fermi level it is lowest (0.39) at +0.25 eV."]}, "run_times": {"this_property": ["Our DFT code, r²SCAN single point with density of states (22 atoms, 165 k-points, 720-point k-mesh for the density of states): 71 s on 16 vCPUs (AMD EPYC)."]}}